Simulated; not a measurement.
{"formula": "PbBiF7", "space_group": "P2_1", "property": "orbital make-up of the electronic states", "method": {"name": "r²SCAN, with Löwdin's projections of the states", "program": "our DFT code", "known_error": "In our tests on 61 crystals, our DFT code and VASP agreed within 0.05 eV on a centre and 1 point on a share nine times in ten, but another choice of orbitals often changes a share by 10 to 60% of itself, and typically moves a centre by 0.1 eV, or by 0.3 for an early metal's d and 0.7 for a metal's p."}, "notes": ["Our DFT code projects the states on free atoms' orbitals, made orthogonal by Löwdin's method, and our own script averages over energy, so counts and shares are approximate.", "A shell's centre is the mean energy of the middle 80% of its filled states, over all its element's atoms, and its marks are the means around their 10% and 90% points. Its count includes its share of the bonds, so a formally empty shell has one too.", "What a shell has below the lowest energy that is counted, as in the 2s bands of N, O and F, is left out, so its count can be short.", "Energies are from the valence-band top, and states are counted down to −12 eV, or −17 for Pb 6s and Bi 6s. A shell may have gaps between its marks, so its centre is a mean and needn't be a level. Weight in a distant band can pull a mark far out, and the centre too.", "The shares of the highest filled and the lowest empty state are means over any states that are degenerate with them. Those within 0.3 eV can differ, since a flatter band nearby can outweigh that state.", "The rest of the states lies in shells that aren't named, such as most elements' outer s, or in no orbital, as between the atoms.", "These states are calculated without spin–orbit coupling, which would split Bi 6p and Pb 6p.", "The remaining notes are on the crystal's structure and ground state.", "The gap of a halide in r²SCAN is typically 25 to 35% too narrow, by our tests."], "caution": "The crystal's structure or ground state is in some doubt; see the notes after the results.", "structure": {"cell": {"a": 6.22, "b": 5.734, "c": 8.472, "beta": 101.46}, "sites": [["Pb", "2a", 0.196, 0, 0.2753], ["Bi", "2a", 0.3389, 0.9874, 0.8171], ["F", "2a", 0.01, 0.2127, 0.7351], ["F", "2a", 0.0852, 0.6985, 0.7289], ["F", "2a", 0.132, 0.9952, 0.0238], ["F", "2a", 0.2528, 0.9922, 0.5223], ["F", "2a", 0.3636, 0.3175, 0.274], ["F", "2a", 0.4836, 0.8147, 0.2852], ["F", "2a", 0.4535, 0.6761, 0.9731]], "relaxed_in": "r²SCAN", "starting_structure": "a guess, made by putting other elements into another crystal's structure, and relaxing or resizing it with learned potentials"}, "values": {"filled_shells": {"Pb 6s": {"electrons_per_atom": 0.8, "centre_eV": -7.22, "lower_mark_eV": -8.1, "upper_mark_eV": -5.5}, "Pb 6p": {"electrons_per_atom": 0.6, "centre_eV": -4.0, "lower_mark_eV": -4.9, "upper_mark_eV": -2.6}, "Bi 6s": {"electrons_per_atom": 1.9, "centre_eV": -6.99, "lower_mark_eV": -9.4, "upper_mark_eV": -0.6}, "Bi 6p": {"electrons_per_atom": 0.9, "centre_eV": -4.13, "lower_mark_eV": -5.4, "upper_mark_eV": -2.6}, "F 2p": {"electrons_per_atom": 5.6, "centre_eV": -2.61, "lower_mark_eV": -4.8, "upper_mark_eV": -1.6}}, "shares_within_0.3_eV_of_the_valence_band_top_percent": {"F 2p": 67, "Bi 6s": 27, "Bi 6p": 2, "Pb 6p": 1, "Pb 6s": 1, "the rest": 3}, "shares_within_0.3_eV_of_the_conduction_band_bottom_percent": {"Pb 6s": 44, "F 2p": 34, "Bi 6p": 14, "Bi 6s": 1, "the rest": 7}, "shares_of_the_highest_filled_state_percent": {"F 2p": 68, "Bi 6s": 27, "Bi 6p": 2, "Pb 6s": 1, "the rest": 3}, "shares_of_the_lowest_empty_state_percent": {"Pb 6s": 43, "F 2p": 33, "Bi 6p": 16, "the rest": 8}}, "ground_state": {"method": "r²SCAN", "program": "our DFT code", "energy_above_hull_meV_per_atom": 0, "magnetic_order": "none"}, "notes_on_the_results": {"notes": ["The remaining notes are on the crystal's structure and ground state.", "Learned potentials relaxed some other structures of this formula and put them higher, and DFT didn't calculate them, so one may still be lower."]}, "run_times": {"this_property": ["Our DFT code, r²SCAN single point with density of states (18 atoms, 60 k-points, 630-point k-mesh for the density of states): 64 s on 16 vCPUs (AMD EPYC)."]}}